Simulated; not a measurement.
{"title": "Diffusion of Ar through Ti₂AlC, as an interstitial", "series": ["Ar in conducting carbides, between the sites", "Light impurities in Ti₂AlC, between the sites"], "method": "Plane-wave PAW DFT in VASP 6.6.1, in a neutral periodic cell of the ideal crystal, of fixed size, with no spin–orbit coupling. The supercells have no spin, though PBEsol tested the guest's main structures for a moment. The learned potentials PET-OMat-S 1.0 and PET-MAD-S 1.6 proposed structures and shaped the optimiser's steps, and give none of the values. r²SCAN relaxed them with quicker settings: a coarse 2×2×2 k-mesh, a smearing of 0.2 eV, a cutoff of 400 eV, and softer PAW datasets, some with fewer semicore shells. Those also gave the guest's force constants, by central differences with the host held still. Its final energies are single points at 500 eV, with the recommended or harder datasets, on a 5×5×4 mesh in the coarse mesh's density (Harris's energy), extrapolated from a smearing of 0.1 eV to none. For those each structure was given any symmetry that it had within 0.1 Å, and stretched to those datasets' lattice, which was relaxed at 800 eV. r²SCAN+rVV10, PBEsol and RPBE gave single points at those structures on the coarse mesh, stretched to each one's own lattice (for r²SCAN+rVV10 only to first order, by the pressure), and take r²SCAN's correction for the mesh and its force constants. Each relaxed its own gases and elements.", "search": "Between them the potentials found 36 forms and tried 85 paths. r²SCAN's runs on those that could matter numbered 92 for single points, 5 for relaxations and 9 for searches for saddles. Each new saddle that converged was followed down to its ends. Twenty random cases were searched again, harder and from another seed but with the same potentials. They gave no path that was over 0.02 eV (1%) lower. The guest may push out a host atom that stays near, but the crystal has no other defect. In a real film, grain boundaries are often much faster than the lattice.", "definitions": "A migration barrier is the highest saddle of the lowest path found on which the guest can travel without end in those directions, over its lowest form. Directions are on the conventional cell's three axes. The diffusivity is a lone interstitial's, from harmonic transition-state theory for each hop found, summed over the crystal's network of them. It counts only the guest's own vibrations, and leaves out the host's, tunnelling, recrossing, expansion, melting and changes of phase. The theory fails where a barrier is under a few kT, and an error of 0.1 eV is 0.75 decades at 400 °C. The activation energy and D₀ are those of the tangent to ln D against 1/kT. The permeability is the interstitials' steady flux times a film's thickness, with 1 bar of each named gas on one side and no guest on the other. It assumes a dilute solution, surfaces in equilibrium with the gases, and that no compound of the guest forms, so under a reactive gas it's only a coefficient, to be scaled down to the guest's real activity. A relaxation volume is the defect's swelling of the crystal at a fixed shape: the rise in the cell's pressure times its volume, over the bulk modulus for an even scaling of the perfect crystal. A free crystal's can differ much where the crystal is anisotropic or its atoms shift under pressure, and a small one even in sign. The strain energy is roughly what the even swelling would release, and hasn't been taken off.", "known_errors": "We found no sound measurement for this sort of guest and host, so these values are unchecked. In tests, a still finer mesh moved barriers by up to 0.04 eV (3%) in eight cases, harder datasets at 600 eV by up to 0.01 eV (1%) in six, and a self-consistent density by as much in five. The fine mesh's own correction can be 0.2 eV (about 10%), so the path that the coarse one chose may not be quite the lowest. The cell's size wasn't tested. Relaxation volumes come from the coarse mesh, and were up to 12% off for five interstitials, and probably about 20% for copper's vacancy, though one doubtful test gave 50%. A hop that seemed to lie well under the highest had only one single point, which can miss its top.", "doubts": ["Some of these results are doubtful; see the notes after them."], "host": {"name": "Ti₂AlC", "structure": "layered MAX phase", "space_group": "P6_3/mmc (194)", "r²SCAN lattice constants, Å": [3.057, 3.057, 13.713], "r²SCAN bulk modulus, under a uniform stretch with no relaxation, GPa": 170, "supercell": "128 sites, about 12 Å or more from their images", "formation energy, eV per atom": {"r²SCAN": -0.82, "r²SCAN+rVV10": -0.82, "PBEsol": -0.76, "RPBE": -0.73}, "r²SCAN mean Bader charges, e": {"Ti": 1.42, "Al": -0.82, "C": -2.02}}, "traps": "In r²SCAN, the Al vacancy binds this guest by 3.69 eV. In r²SCAN, the C vacancy binds this guest by 0.39 eV. In r²SCAN, the Ti vacancy binds this guest by 3.82 eV. That vacancy isn't a plain one: when alone a host atom takes another element's site, and with the guest a host atom takes another element's site. With vacancies in equilibrium, r²SCAN has at most about 10^-6 of the guests as interstitials at 400 °C. So a measured diffusivity would be that much lower, unless the guest moves faster with vacancies, which wasn't calculated. Such traps lower the effective diffusivity, but not the steady permeation by interstitials.", "values": {"migration barrier within the (0 0 1) plane, eV": {"static": {"r²SCAN": 0.61, "r²SCAN+rVV10": 0.65, "PBEsol": 0.68, "RPBE": 0.5}, "with zero-point energies": {"r²SCAN": 0.59, "r²SCAN+rVV10": 0.63, "PBEsol": 0.66, "RPBE": 0.47}}, "migration barrier in all three dimensions, eV": {"static": {"r²SCAN": 6.04, "r²SCAN+rVV10": 6.08, "PBEsol": 5.75, "RPBE": 5.62}, "with zero-point energies": {"r²SCAN": 6.05, "r²SCAN+rVV10": 6.08, "PBEsol": 5.75, "RPBE": 5.62}}, "agreement": "r²SCAN, r²SCAN+rVV10, PBEsol and RPBE put the lowest static barrier from 0.50 to 0.68 eV, a spread of 30% of r²SCAN's value.", "diffusivity in the fastest direction": {"direction, in r²SCAN at 400 °C": "within the (0 0 1) plane", "log₁₀ D, with D in m²/s": {"100 °C": {"r²SCAN": -14.2, "r²SCAN+rVV10": -14.8, "PBEsol": -15.2, "RPBE": -12.7}, "400 °C": {"r²SCAN": -10.6, "r²SCAN+rVV10": -10.9, "PBEsol": -11.1, "RPBE": -9.7}, "800 °C": {"r²SCAN": -8.9, "r²SCAN+rVV10": -9.1, "PBEsol": -9.2, "RPBE": -8.3}}, "activation energy at 400 °C, eV": {"r²SCAN": 0.61, "r²SCAN+rVV10": 0.65, "PBEsol": 0.68, "RPBE": 0.49}, "log₁₀ D₀ at 400 °C, with D₀ in m²/s": {"r²SCAN": -6.0, "r²SCAN+rVV10": -6.0, "PBEsol": -6.0, "RPBE": -6.0}}, "diffusivity in the slowest direction": {"direction, in r²SCAN at 400 °C": "along [0 0 1]", "log₁₀ D, with D in m²/s": {"100 °C": {"r²SCAN": -86.8, "r²SCAN+rVV10": -87.3, "PBEsol": -82.8, "RPBE": -81.0}, "400 °C": {"r²SCAN": -50.4, "r²SCAN+rVV10": -50.7, "PBEsol": -48.2, "RPBE": -47.2}, "800 °C": {"r²SCAN": -33.6, "r²SCAN+rVV10": -33.8, "PBEsol": -32.2, "RPBE": -31.6}}, "activation energy at 400 °C, eV": {"r²SCAN": 6.04, "r²SCAN+rVV10": 6.08, "PBEsol": 5.74, "RPBE": 5.61}, "log₁₀ D₀ at 400 °C, with D₀ in m²/s": {"r²SCAN": -5.2, "r²SCAN+rVV10": -5.2, "PBEsol": -5.2, "RPBE": -5.2}}, "log₁₀ of the permeability in the fastest direction, in atoms m⁻¹ s⁻¹": {"under Ar": {"100 °C": {"r²SCAN": -71.7, "r²SCAN+rVV10": -70.2, "PBEsol": -68.3, "RPBE": -74.0}, "400 °C": {"r²SCAN": -32.9, "r²SCAN+rVV10": -32.0, "PBEsol": -31.0, "RPBE": -34.2}, "800 °C": {"r²SCAN": -14.8, "r²SCAN+rVV10": -14.3, "PBEsol": -13.6, "RPBE": -15.6}}}}, "the lowest form, in r²SCAN": {"form": "The guest lies 1.76 Å from the nearest site, which is one of Al. Sites with no atom of their own within 0.7 Å: Al (1.8 Å from the guest), Al (1.8 Å from the guest), Al (1.8 Å from the guest). An atom of Al (2.6 Å from the guest) lies off the sites, or shares one. An atom of Al (2.6 Å from the guest) lies off the sites, or shares one. An atom of Al (2.6 Å from the guest) lies off the sites, or shares one.", "guest's nearest atoms' distances, Å": {"Ti": [2.35, 2.35], "Al": [2.59, 2.59, 2.59]}, "guest's Bader charge, e": -0.43, "guest's Bader volume, Å³": 17.4, "quanta of the guest's vibrations, meV": [25, 25, 39], "relaxation volume, Å³": 14.2, "strain energy of the fixed cell, eV": 0.06, "atoms around the guest (x y z from it, Å)": "Ti 0.00 0.00 2.35; Ti 0.00 0.00 -2.35; Al -2.25 -1.30 0.00; Al 2.25 -1.30 0.00; Al 0.00 2.59 0.00; Al 0.00 -3.52 0.00; Al -3.05 1.76 0.00; Al 3.05 1.76 0.00"}, "the highest saddle for travel within the (0 0 1) plane, in r²SCAN": {"on a hop in which": "an atom of Al moves 2.78 Å, the guest moves 1.85 Å and an atom of Al moves 1.64 Å", "form": "The guest lies 0.89 Å from the nearest site, which is one of Al. Sites with no atom of their own within 0.7 Å: Al (0.9 Å from the guest), Al (3.9 Å from the guest). An atom of Al (2.9 Å from the guest) lies off the sites, or shares one. An atom of Al (4.0 Å from the guest) lies off the sites, or shares one.", "guest's nearest atoms' distances, Å": {"Ti": [2.51, 2.51], "Al": [2.87, 2.88, 2.9]}, "guest's Bader charge, e": -0.31, "guest's Bader volume, Å³": 18.6, "quanta of the guest's vibrations across the path, meV": [18, 23], "relaxation volume, Å³": 16.0, "strain energy of the fixed cell, eV": 0.08, "atoms around the guest (x y z from it, Å)": "Ti -0.03 -0.98 2.31; Ti -0.03 -0.98 -2.31; Al -0.25 2.86 0.00; Al -2.00 -2.07 0.00; Al 1.97 -2.13 0.00; Ti 1.53 1.82 2.26; Ti 1.53 1.82 -2.26; Ti -1.59 1.79 2.28; Ti -1.59 1.79 -2.28; Al 3.20 0.88 0.00; Al -3.37 0.55 0.00"}, "the highest saddle for travel in all three dimensions, in r²SCAN": {"on a hop in which": "the guest moves 2.33 Å", "form": "The guest lies 1.74 Å from the nearest site, which is one of C. Site with no atom of its own within 0.7 Å: C (1.7 Å from the guest). An atom of C (2.6 Å from the guest) lies off the sites, or shares one.", "guest's nearest atoms' distances, Å": {"Ti": [2.19, 2.19, 2.22], "C": [2.6], "Al": [2.75, 2.75, 2.76]}, "guest's Bader charge, e": -0.53, "guest's Bader volume, Å³": 15.5, "quanta of the guest's vibrations across the path, meV": [48, 50], "relaxation volume, Å³": 19.1, "strain energy of the fixed cell, eV": 0.11, "atoms around the guest (x y z from it, Å)": "Ti -1.83 -1.08 -0.53; Ti 1.83 -1.08 -0.53; Ti 0.00 2.21 -0.28; C 0.00 1.91 1.77; Al -1.85 0.97 1.79; Al 1.85 0.97 1.79; Al 0.00 -2.11 1.79; Ti -1.55 0.90 -2.91; Ti 1.55 0.90 -2.91; Ti 0.00 -1.81 -2.94; C -1.54 2.64 -1.71; C 1.54 2.64 -1.71"}, "path": {"about": "These hops can be repeated without end, with any steps between forms that differ by under 0.35 Å, which are taken to have no barrier and aren't listed. Energies here are r²SCAN's with the quicker settings, which can be 0.1 eV or more off, over form A, which is the lowest. A form with no energy wasn't fully relaxed in DFT, and its shape may be a learned potential's.", "forms": {"A": {"energy, eV": 0.0, "form": "The guest lies 1.76 Å from the nearest site, which is one of Al. Sites with no atom of their own within 0.7 Å: Al (1.8 Å from the guest), Al (1.8 Å from the guest), Al (1.8 Å from the guest). An atom of Al (2.6 Å from the guest) lies off the sites, or shares one. An atom of Al (2.6 Å from the guest) lies off the sites, or shares one. An atom of Al (2.6 Å from the guest) lies off the sites, or shares one.", "guest's nearest atoms' distances, Å": {"Ti": [2.35, 2.35], "Al": [2.59, 2.59, 2.59]}}, "B": {"energy, eV": 0.01, "form": "The guest is on a site of Al, 0.4 Å from its centre. Sites with no atom of their own within 0.7 Å: Al (3.0 Å from the guest), Al (3.0 Å from the guest). An atom of Al (3.4 Å from the guest) lies off the sites, or shares one. An atom of Al (3.5 Å from the guest) lies off the sites, or shares one. An atom of Al (3.5 Å from the guest) lies off the sites, or shares one.", "guest's nearest atoms' distances, Å": {"Ti": [2.57, 2.68, 2.68, 3.18, 3.28, 3.28], "Al": [3.28, 3.28, 3.3, 3.3]}}}, "hops": [{"from": "A", "to": "B", "in which": "an atom of Al moves 2.78 Å, the guest moves 1.85 Å and an atom of Al moves 1.64 Å", "top, eV": 0.61}, {"from": "B", "to": "A", "in which": "an atom of Al moves 2.78 Å, the guest moves 1.85 Å and an atom of Al moves 1.64 Å", "top, eV": 0.61}]}, "notes_on_the_results": {"doubts": ["The barrier of a further direction rests on a hop that DFT checked only by single points, as no descent from a saddle confirmed it. No path was found without that hop."]}, "run_times": ["a perfect crystal, relaxed in r²SCAN in VASP, 5 runs (1 to 8 atoms): 50 to 968 s each on 32 vCPUs (AMD EPYC).", "a perfect crystal, relaxed in PBEsol in VASP, 4 runs (1 to 8 atoms): 27 to 442 s each on 32 vCPUs (AMD EPYC).", "a perfect crystal, relaxed in RPBE in VASP, 4 runs (1 to 8 atoms): 27 to 431 s each on 32 vCPUs (AMD EPYC, Intel Xeon).", "a perfect crystal, relaxed in r²SCAN+rVV10 in VASP, 4 runs (1 to 8 atoms): 52 to 837 s each on 32 vCPUs (AMD EPYC).", "a reference gas, relaxed in r²SCAN in VASP, with its vibrations (1 atoms): 55 s on 16 vCPUs (AMD EPYC).", "a reference gas, relaxed in PBEsol in VASP, with its vibrations (1 atoms): 25 s on 16 vCPUs (Intel Xeon).", "a reference gas, relaxed in RPBE in VASP, with its vibrations (1 atoms): 31 s on 16 vCPUs (AMD EPYC).", "a reference gas, relaxed in r²SCAN+rVV10 in VASP, with its vibrations (1 atoms): 80 s on 16 vCPUs (Intel Xeon).", "single points in r²SCAN and r²SCAN+rVV10 in VASP, with Bader charges by critic2, and r²SCAN's levels on the fine mesh, 5 runs (128 to 129 atoms): 2,907 to 7,476 s each on 32 vCPUs (AMD EPYC, Intel Xeon).", "a PBEsol single point in VASP, on the coarse mesh, 5 runs (128 to 129 atoms): 812 to 966 s each on 16 vCPUs (AMD EPYC, Intel Xeon).", "a RPBE single point in VASP, on the coarse mesh, 5 runs (128 to 129 atoms): 843 to 1,222 s each on 16 vCPUs (AMD EPYC, Intel Xeon).", "a search for forms and paths with the learned potential PET-OMat-S 1.0, which only proposes structures (129 atoms): 724 s on 8 vCPUs (Intel Xeon).", "a search for forms and paths with the learned potential PET-MAD-S 1.6, which only proposes structures (129 atoms): 1,319 s on 8 vCPUs (AMD EPYC).", "the choice of the next runs, with any further paths from the learned potential PET-OMat-S 1.0, 16 runs: 3 to 408 s each on 4 vCPUs (AMD EPYC, Intel Xeon).", "a r²SCAN single point in VASP, to screen a proposed structure, 92 runs (129 atoms): 575 to 1,484 s each on 16 vCPUs (AMD EPYC, Intel Xeon).", "a r²SCAN relaxation in VASP, with the guest's force constants, 5 runs (129 atoms): 2,237 to 13,820 s each on 32 vCPUs (AMD EPYC, Intel Xeon).", "a r²SCAN search for a saddle in VASP, with the guest's force constants and a descent to its ends, 8 runs (129 atoms): 2,919 to 13,171 s each on 32 vCPUs (AMD EPYC, Intel Xeon).", "a r²SCAN search for a saddle in VASP, from an elastic band, with the guest's force constants and a descent to its ends (129 atoms): 7,513 s on 32 vCPUs (AMD EPYC).", "PBEsol single points in VASP, with and without spin, 2 runs (129 atoms): 1,879 to 2,983 s each on 16 vCPUs (AMD EPYC, Intel Xeon)."]}